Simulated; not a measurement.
{"formula": "MnCmOTe2", "space_group": "C2/m", "property": "orbital make-up of the electronic states", "method": {"name": "r²SCAN, with Löwdin's projections of the states", "program": "our DFT code", "known_error": "In our tests on 61 crystals, our DFT code and VASP agreed within 0.05 eV on a centre and 1 point on a share nine times in ten, but another choice of orbitals often changes a share by 10 to 60% of itself, and typically moves a centre by 0.1 eV, or by 0.3 for an early metal's d and 0.7 for a metal's p."}, "notes": ["Our DFT code projects the states on free atoms' orbitals, made orthogonal by Löwdin's method, and our own script averages over energy, so counts and shares are approximate.", "A shell's centre is the mean energy of the middle 80% of its filled states, over all its element's atoms, and its marks are the means around their 10% and 90% points. Its count includes its share of the bonds, so a formally empty shell has one too.", "What a shell has below the lowest energy that is counted, as in the 2s bands of N, O and F, is left out, so its count can be short.", "Energies are from the Fermi level, and states are counted down to −12 eV, or −17 for Te 5s. A shell may have gaps between its marks, so its centre is a mean and needn't be a level. Weight in a distant band can pull a mark far out, and the centre too.", "In reality the 5f states of Cm are much changed by spin–orbit coupling and by correlation, which are left out, so their figures are only a rough guide.", "Densities of states are of both spins, and are converged to about 5%, except beside narrow peaks and in dips. Those at the Fermi level are averaged over about 0.1 eV, so beside a steep edge they take in its tail.", "The rest of the states lies in shells that aren't named, such as most elements' outer s, or in no orbital, as between the atoms. Most metals' empty p shells aren't projected on, so their neighbours' counts and shares take in part of that weight.", "The d shell of Cm is wide enough to take in part of the neighbours' states, so its weight in the filled states and at the Fermi level can be too high.", "These states are calculated without spin–orbit coupling, which would split Te 5p.", "The remaining notes are on the crystal's structure and ground state.", "Nearly all the compounds of Cm from which the hull is built are copies of like elements' compounds, so a missing competing phase is likelier than usual.", "r²SCAN can give a metal moments that are too large, or that the real one lacks, and can choose the wrong order."], "caution": "The crystal's structure or ground state is in some doubt; see the notes after the results.", "values": {"filled_shells": {"Mn 3d": {"electrons_per_atom": 5.4, "centre_eV": -3.37, "lower_mark_eV": -4.7, "upper_mark_eV": -1.5}, "Cm 6d": {"electrons_per_atom": 1.6, "centre_eV": -4.3, "lower_mark_eV": -9.2, "upper_mark_eV": -1.5}, "Cm 5f": {"electrons_per_atom": 7.1, "centre_eV": -3.14, "lower_mark_eV": -4.1, "upper_mark_eV": -2.5}, "O 2p": {"electrons_per_atom": 4.8, "centre_eV": -4.56, "lower_mark_eV": -5.7, "upper_mark_eV": -2.3}, "Te 5s": {"electrons_per_atom": 1.8, "centre_eV": -11.21, "lower_mark_eV": -12.0, "upper_mark_eV": -8.6}, "Te 5p": {"electrons_per_atom": 4.6, "centre_eV": -2.72, "lower_mark_eV": -4.9, "upper_mark_eV": -0.8}}, "states_at_the_fermi_level_per_eV_per_atom": 0.22, "mean_states_per_eV_per_atom_in_ranges_from_the_fermi_level": {"−1.5 to 0 eV": 0.45, "−0.3 to 0 eV": 0.22, "0 to 0.3 eV": 0.24, "0 to 1.5 eV": 0.22}, "shares_at_the_fermi_level_percent": {"Te 5p": 68, "Mn 3d": 17, "Cm 6d": 4, "O 2p": 2, "Cm 5f": 2, "Te 5s": 2, "the rest": 4}, "states_at_the_fermi_level_per_eV_per_atom_of_its_element": {"Mn 3d": 0.19, "Cm 6d": 0.046, "Cm 5f": 0.022, "O 2p": 0.025, "Te 5s": 0.011, "Te 5p": 0.38}}, "structure": {"cell": {"a": 12.056, "b": 3.984, "c": 9.545, "beta": 94.25}, "sites": [["Mn", "2a", 0, 0, 0], ["Mn", "2d", 0, 0.5, 0.5], ["Cm", "4i", 0.2198, 0, 0.343], ["O", "4i", 0.3277, 0, 0.5519], ["Te", "4i", 0.0561, 0, 0.7065], ["Te", "4i", 0.3517, 0, 0.943]], "relaxed_in": "r²SCAN", "starting_structure": "a guess, made by putting other elements into another crystal's structure, with its cell estimated from like compounds, by learned potentials and a fit to DFT's volumes"}, "ground_state": {"method": "r²SCAN", "program": "our DFT code", "energy_above_hull_meV_per_atom": 93, "magnetic_order": "ferrimagnetic", "kind_of_order_is_decided_in_this_method": false}, "notes_on_the_results": {"notes": ["Within 1.5 eV of the Fermi level the density of states, per eV and atom and averaged over about 0.1 eV, is highest (0.68) at −1.35 eV. Within 1.5 eV of the Fermi level it is lowest (0.097) at +0.65 eV.", "The remaining notes are on the crystal's structure and ground state.", "The magnetic order is undecided, since the lowest states are too close to rank with confidence.", "In its magnetic order, a distortion shifts atoms by up to 0.02 Å, which is averaged out in the structure that is given."]}, "run_times": {"this_property": ["Our DFT code, r²SCAN single point with density of states (10 atoms, 324 k-points, 2,023-point k-mesh for the density of states, spin-polarised): 7.5 min on 16 vCPUs (Intel Xeon)."]}}